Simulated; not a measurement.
{"material": "Fd-3m HfMo₂(100) on I4₁/a SrZnF₄(001)", "family": "metals on semiconductors and insulators", "design": {"substrate": "SrZnF4", "film": "HfMo2", "fit": 1}, "method": "One abrupt interface between two stoichiometric slabs in vacuum, at 0 K, with the film strained to the substrate. Indices are on the axes of each space group's standard setting. Each crystal was relaxed beforehand in r²SCAN+rVV10 in VASP. The learned potential PET-MAD ranked its faces and endings, and with D3 chose the arrangement, and but for magnetic metals and some other magnets set the film's thinning and inner displacements and each slab's far face, which DFT holds as they are. r²SCAN+rVV10 in our DFT code (PAW, 480 eV, dipole correction) relaxed up to 6 Å on each side of the interface, and the same atoms of each slab alone, for up to three pairs of endings. The values are those of the pair with the highest work of separation less the cost of its two cuts, which is the potential's less what the bare slabs gain in DFT. Band edges are those of the unstrained bulk crystals in HSE06, plus any spin–orbit shift from r²SCAN in VASP, lined up by the atoms' potentials in each slab's middle, and followed to the interface along any field there.", "check_against_measurements": {"summary": "The barriers were compared with published measurements on 249 pairs, whatever face was measured and with a pair's two barriers related by its measured gap, and were 0.45 eV off for electrons and 0.53 for holes (root mean square), with the largest misses on wide gaps. Their differences between two substrates under one metal beat predicting none, though for electrons only narrowly without the gaps of over 5 eV, but those between two metals on one substrate didn't: they were 0.44 eV off against 0.38, though 70% of those measured at 0.2 eV or more had the right sign. The works were compared with those of 62 pairs, mostly from liquid drops on ceramics or glass and then raised by 28% (the median by which the solid metals' calculated surface energies exceed their liquids' measured surface tensions), and were 0.76 J/m² too high on average, most of all on nitrides, SiC and diamond, and their differences were worse than predicting none (1.04 against 0.54 J/m²). The dipole is unchecked. Where two metals' barriers were calculated to differ by 0.65 eV or more, the measured difference was typically a third of that, so a ranking of metals is the calculation's, and may not hold in real contacts. The 25 electron barriers that were calculated at 0.6 eV or less, with 1.5 eV or more for holes, were 0.5 eV too low on average. About a fifth of the library was added after this comparison: most of its magnets, ordered alloys and semimetals, every crystal of over 24 atoms, and those with Pr, Nd or a noble gas. Eleven electron barriers with those metals, seven of them Cr's, were then 0.77 eV off, or 0.43 without Cr on BN, which was 2.2 eV too low. Three more were stopped unfinished.", "properties": {"electron barrier": {"bar": "missed, with an error in a change of substrate of 0.63 eV, against a bar of 0.40 and 1.31 for predicting no change", "least_change_taken_as_resolved": "0.65 eV"}, "hole barrier": {"bar": "missed, with an error in a change of substrate of 0.80 eV, against a bar of 0.40 and 1.71 for predicting no change", "least_change_taken_as_resolved": "0.8 eV"}}, "failed": {"a barrier's change between two metals on one substrate": "an error of 0.44 eV, against a bar of 0.40 and 0.38 for predicting no change", "work of separation": "an error in a change of 1.04 J/m², against a bar of 0.45 and 0.54 for predicting no change"}}, "known_limit": "Against measurements of liquid metals on crystals with a gap, this method's works of separation did worse than predicting no change. They are those of ideal, clean faces, and can be many times the measured ones, above all on diamond, SiC and nitrides. Our DFT code often warns that a k-mesh, which is shifted off Γ, lacks the crystal's symmetry. For 107 bulk crystals with that warning, the HSE06 gaps were within 0.1 eV of VASP's. Its effect on the slabs is untested.", "warnings": ["Nothing tests how far the two crystals would react in time, or whether this interface could be grown. Other faces, endings or oxygen contents can give very different values."], "caution": "Some of these results are doubtful; see the notes after them.", "substrate": {"formula": "SrZnF4", "space_group": "I4_1/a", "lattice_lengths_A": [5.427, 5.427, 11.55], "face": "(001)", "cells_in_the_ending": 1, "outer_planes_before_relaxing": "F₂, SrZn at 1.0 Å, F₂ at 2.0 Å, F₂ at 2.9 Å", "on_the_relaxed_bare_face": "each element's outermost atom lies at a depth of 0.0 Å for F, 0.9 Å for Zn and 1.0 Å for Sr", "hse06_gap_eV": 7.66, "r2scan_rvv10_gap_without_spin_orbit_coupling_eV": 5.89, "spin_orbit_coupling_included": true, "bare_ionisation_energy_eV": 10.05, "bare_electron_affinity_eV": 2.4}, "film": {"formula": "HfMo2", "space_group": "Fd-3m", "lattice_lengths_A": [7.535, 7.535, 7.535], "face": "(100)", "cells_in_the_ending": 1, "outer_planes_before_relaxing": "Hf, Mo₂ at 0.9 Å, Hf at 1.9 Å, Mo₂ at 2.8 Å", "on_the_relaxed_bare_face": "each element's outermost atom lies at a depth of 0.0 Å for Hf and 0.8 Å for Mo", "note": "The lattice lengths are the unstrained crystal's, and the bare levels the strained film's.", "bare_work_function_eV": 3.66}, "fit": "1 cell of HfMo₂(100) on 1 of SrZnF₄(001), with [01-1] along [100], in 29.4 Å² and 63 atoms; the film is strained by +1.8% and +1.8% in the plane and −1.9% along its normal", "values": {"electron_barrier_eV": 0.4, "hole_barrier_eV": 7.26, "work_of_separation_J_per_m2": 1.98, "shortest_distance_across_A": 2.15, "interface_dipole_eV": 0.86}, "standard_errors": {"work_of_separation_J_per_m2": 0.13, "electron_barrier_eV": 0.68, "hole_barrier_eV": 0.68, "interface_dipole_eV": 0.73, "shortest_distance_across_A": 0.03}, "definitions": {"electron_barrier_eV": "The substrate's conduction edge less the Fermi level.", "hole_barrier_eV": "The Fermi level less the substrate's valence edge.", "work_of_separation_J_per_m2": "The energy to part the interface into two relaxed slabs, with the film still strained.", "shortest_distance_across_A": "The shortest distance between an atom of the substrate and one of the film.", "interface_dipole_eV": "How far joining raises the film's levels against the substrate's, from where a common vacuum level puts them.", "standard_errors": "Rough allowances for tied endings, a field in a slab, charge in r²SCAN's bands or a semimetal's gap on the k-mesh. They aren't statistical, and leave out the method's own error."}, "search": ["the learned potential PET-MAD, with D3's dispersion, relaxed 48 placings of 3 pairs of endings, and has a work of separation of 2.11 J/m² for this one", "SrZnF₄ ends, before relaxing and in one cell of its face, in F₂, SrZn at 1.0 Å, F₂ at 2.0 Å, F₂ at 2.9 Å", "HfMo₂ ends, before relaxing and in one cell of its face, in Hf, Mo₂ at 0.9 Å, Hf at 1.9 Å, Mo₂ at 2.8 Å"], "other_endings": ["in the same DFT with HfMo₂ ending in Mo, Hf at 0.9 Å, Mo₂ at 1.9 Å, Hf at 2.8 Å (the cut goes through a plane of Mo₂, and leaves it partly filled, with Mo), which ranks 0.01 J/m² behind: electron barrier 1.70 eV, hole barrier 5.96 eV, dipole −0.55 eV and work of separation 2.25 J/m², with a bare work function of 3.55 eV for HfMo₂ and Mo–F nearest across (its joined cell's furthest atom, of Zn, moved 2.33 Å; less sure, for a rearranged joined cell and the start of a reaction or of mixing)", "in the same DFT with HfMo₂ ending in Mo₂, Hf at 0.9 Å, Mo₂ at 1.9 Å, Hf at 2.8 Å, which ranks 0.40 J/m² behind: electron barrier 2.11 eV, hole barrier 5.55 eV, dipole −0.73 eV and work of separation 1.62 J/m², with a bare work function of 3.77 eV for HfMo₂ and Hf–F nearest across (its joined cell's furthest atom, of F, moved 2.06 Å; less sure, for a rearranged joined cell and the start of a reaction or of mixing)", "another pair of endings ties with the first, in this ranking or in the potential's alone, so its values could have come first"], "bonding": "shortest distance across 2.15 Å (Hf–F, the film's atom first); contacts within 1.17 times their covalent radii and 0.7 Å of both atoms' shortest: Hf–F 10.2 per nm² at 2.15–2.17 Å, Mo–F 3.4 per nm² at 2.16 Å, Mo–Zn 6.8 per nm² at 2.66–2.74 Å, Hf–Zn 3.4 per nm² at 2.96 Å", "structure": {"cell_A": [[5.427, 0.0, 0.0], [0.0, 5.427, 0.0], [0.0, 0.0, 46.08]], "symbols": "F F Sr Zn F F F F Sr Zn F F F F Sr Zn F F F F Sr Zn F F F F Sr Zn F F F F Sr Zn F F F F Sr Zn F F Mo Mo Hf Mo Mo Hf Mo Mo Hf Mo Mo Hf Mo Mo Hf Mo Mo Hf Mo Mo Hf", "substrate_atoms": 42, "positions_from_the_learned_potential_A": [[1.06, 4.15, 6.75], [4.37, 1.28, 6.75], [2.71, 2.71, 7.7], [5.43, 5.43, 7.64], [4.06, 4.49, 8.65], [1.38, 0.93, 8.64], [1.4, 3.59, 9.62], [4.04, 1.83, 9.61], [2.71, 5.42, 10.57], [5.43, 2.71, 10.59], [4.53, 4.09, 11.58], [0.9, 1.33, 11.57], [3.62, 1.35, 12.48], [1.8, 4.08, 12.48], [0.0, 0.0, 13.48], [2.71, 2.71, 13.48], [1.35, 1.8, 14.48], [4.08, 3.62, 14.48], [4.08, 0.91, 15.36], [1.35, 4.52, 15.36], [0.0, 2.71, 16.37], [2.71, 0.0, 16.37], [1.8, 1.37, 17.37], [3.62, 4.06, 17.37], [0.91, 4.06, 18.25], [4.52, 1.37, 18.25], [2.71, 2.71, 19.25], [0.0, 0.0, 19.25], [4.06, 4.52, 20.26], [1.37, 0.91, 20.26], [1.57, 3.52, 21.41], [4.0, 1.73, 21.1], [2.84, 5.4, 22.2], [0.08, 2.49, 21.92], [4.59, 3.79, 23.05], [0.62, 0.94, 22.94], [2.64, 0.09, 24.66], [1.34, 2.88, 25.91], [0.3, 4.86, 24.9], [2.74, 1.02, 26.61], [4.66, 1.41, 25.72], [4.34, 3.78, 26.52], [3.89, 2.11, 39.33], [1.67, 2.12, 39.33], [2.79, 4.83, 38.43], [0.07, 3.47, 37.62], [0.08, 0.75, 37.62], [2.79, 2.11, 36.62], [1.43, 4.82, 35.77], [4.15, 4.82, 35.77], [0.08, 2.11, 34.84], [2.79, 0.75, 33.91], [2.79, 3.47, 33.91], [0.07, 4.82, 32.99], [4.15, 2.1, 32.07], [1.43, 2.12, 32.07], [2.79, 4.82, 31.19], [0.05, 3.46, 30.22], [0.08, 0.74, 30.19], [2.8, 2.09, 29.42], [1.58, 4.99, 28.54], [4.02, 4.75, 28.43], [0.1, 2.21, 27.5]], "relaxed_positions_A": [[1.06, 4.15, 6.75], [4.37, 1.28, 6.75], [2.71, 2.71, 7.7], [5.43, 5.43, 7.64], [4.06, 4.49, 8.65], [1.38, 0.93, 8.64], [1.4, 3.59, 9.62], [4.04, 1.83, 9.61], [2.71, 5.42, 10.57], [5.43, 2.71, 10.59], [4.53, 4.09, 11.58], [0.9, 1.33, 11.57], [3.62, 1.35, 12.48], [1.8, 4.08, 12.48], [0.0, 0.0, 13.48], [2.71, 2.71, 13.48], [1.35, 1.8, 14.48], [4.08, 3.62, 14.48], [4.08, 0.91, 15.36], [1.35, 4.52, 15.36], [0.0, 2.71, 16.37], [2.71, 0.0, 16.37], [1.8, 1.37, 17.37], [3.62, 4.06, 17.37], [0.91, 4.06, 18.25], [4.52, 1.37, 18.25], [2.71, 2.71, 19.25], [0.0, 0.0, 19.25], [4.06, 4.52, 20.26], [1.37, 0.91, 20.26], [1.55, 3.53, 21.32], [4.03, 1.74, 21.06], [2.85, 5.4, 22.23], [0.09, 2.5, 22.0], [4.62, 3.82, 23.05], [0.61, 0.91, 22.91], [2.63, -0.02, 24.57], [1.31, 2.81, 25.92], [0.31, 4.9, 24.98], [2.67, 1.1, 26.71], [4.55, 1.45, 25.67], [4.37, 3.81, 26.57], [3.84, 2.13, 39.39], [1.62, 2.13, 39.38], [2.74, 4.84, 38.48], [0.02, 3.48, 37.67], [0.03, 0.76, 37.67], [2.74, 2.13, 36.68], [1.38, 4.84, 35.82], [4.1, 4.84, 35.82], [0.02, 2.13, 34.89], [2.74, 0.77, 33.96], [2.74, 3.48, 33.97], [0.02, 4.84, 33.04], [4.11, 2.11, 32.13], [1.37, 2.14, 32.14], [2.74, 4.84, 31.24], [0.01, 3.49, 30.24], [0.04, 0.77, 30.24], [2.76, 2.14, 29.48], [1.54, 5.02, 28.58], [3.95, 4.81, 28.43], [0.0, 2.18, 27.51]], "largest_force_eV_per_A": 0.045}, "notes_on_the_results": {"warnings": ["The Fermi level has reached r²SCAN's own conduction band, whose carriers hold it back, so the barriers are less sure. The edges are read just behind the relaxed atoms.", "The joined cell has rearranged, moving an atom of F in SrZnF₄ by 2.3 Å, and another search could end elsewhere.", "The crystals have begun to react or mix, and the values include that. These atoms have lost at least half of their shortest bonds to their own crystal, and are bonded to the other: 1 F of SrZnF₄ (from Zn to Mo)."]}, "run_times": ["structure search with the learned potential PET-MAD and D3 (63 atoms): 223 s on 16 vCPUs (AMD EPYC).", "r²SCAN+rVV10 potentials and edges of a bulk crystal in our DFT code (12 atoms): 11 s on 16 vCPUs (Intel Xeon).", "HSE06 band edges of a bulk crystal in our DFT code (12 atoms): 19 s on 16 vCPUs (AMD EPYC).", "r²SCAN+rVV10 relaxation of a slab in our DFT code, 7 runs (21 to 63 atoms): 53 to 849 s each on 16 vCPUs (Intel Xeon).", "r²SCAN+rVV10 single point of a slab in our DFT code, 7 runs (21 to 63 atoms): 36 to 218 s each on 16 vCPUs (AMD EPYC, Intel Xeon)."]}